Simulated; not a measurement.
{"series": "Adsorption of CH4 on bixbyite Y₂O₃(111)", "what_changes": "how the surface is ended", "about": "These values are gathered from the members' own records, and the series may have further members that aren't given here. A pair of members is compared in the methods that have both. The methods disagree on it if two put it in opposite orders, each by more than any stated margin, and it's otherwise too close to tell if one is within that margin. Signs are counted likewise. A percentage is null where the mean size is within the margin. Agreement between methods doesn't show that they're right.", "quantities": [{"quantity": "adsorption energy, in eV", "methods_and_checks": ["Plane-wave PAW DFT, with one adsorbate in a periodic slab's cell. A learned potential proposed the poses, r²SCAN+rVV10 relaxed the best, and the other functionals took its lowest structure, which they relaxed again on metals and left as it was elsewhere, so another form may be lower in them. Each value is for the lowest structure found in which the adsorbate stays whole, counted from the clean slab and the free adsorbate, and is negative for binding. A member that reacted in every start, or in effect in its lowest structure, is missing. Reactions weren't searched for and no barrier was calculated, so a member with no remark on a lower product may be only metastable too. Members can also differ in their cell, as each one's coverage shows, and unlike surfaces in their slab's thickness and in how fully they're ended."], "members": [{"member": "bare bixbyite Y₂O₃(111)", "note": "0.5 per nm²; C partly bonded to the surface's Y at 3.21 Å", "r²SCAN+rVV10": -0.34, "rev-vdW-DF2": -0.27, "RPBE-D3": -0.34, "HSE06-D3": -0.37, "ωB97M-V": -0.35}, {"member": "fluorinated bixbyite Y₂O₃(111), with 3.1 bridging F per nm²", "note": "0.5 per nm²; no bond to the surface; its class is unchecked against measurements", "r²SCAN+rVV10": -0.31, "rev-vdW-DF2": -0.25, "RPBE-D3": -0.34, "HSE06-D3": -0.34, "ωB97M-V": -0.32}, {"member": "fluorinated bixbyite Y₂O₃(111), with 9.3 F per nm²", "note": "0.5 per nm²; C partly bonded to the surface's Y at 3.26 Å; its class is unchecked against measurements", "r²SCAN+rVV10": -0.21, "rev-vdW-DF2": -0.15, "RPBE-D3": -0.15, "HSE06-D3": -0.22, "ωB97M-V": -0.2}, {"member": "hydroxylated bixbyite Y₂O₃(111), with 3.1 bridging OH per nm²", "note": "0.5 per nm²; no bond to the surface; its class is unchecked against measurements", "r²SCAN+rVV10": -0.31, "rev-vdW-DF2": -0.24, "RPBE-D3": -0.33, "HSE06-D3": -0.34, "ωB97M-V": -0.32}], "agreement": {"margin": 0.05, "all methods": {"on_each_member's_sign": {"agree": 4, "disagree": 0}, "on_each_pair's_order": {"agree": 3, "disagree": 0, "too_close_to_tell": 3}}, "rev-vdW-DF2 against r²SCAN+rVV10": {"on_each_member's_sign": {"agree": 4, "disagree": 0}, "on_each_pair's_order": {"agree": 3, "disagree": 0, "too_close_to_tell": 3}, "mean_difference": 0.065, "mean_absolute_difference_as_percent_of_the_mean_size": 22.2, "mean_absolute_difference_in_changes_between_members_as_percent_of_their_mean_size": 10.3}, "RPBE-D3 against r²SCAN+rVV10": {"on_each_member's_sign": {"agree": 4, "disagree": 0}, "on_each_pair's_order": {"agree": 3, "disagree": 0, "too_close_to_tell": 3}, "mean_difference": 0.0025, "mean_absolute_difference_as_percent_of_the_mean_size": 9.4, "mean_absolute_difference_in_changes_between_members_as_percent_of_their_mean_size": 74.4}, "HSE06-D3 against r²SCAN+rVV10": {"on_each_member's_sign": {"agree": 4, "disagree": 0}, "on_each_pair's_order": {"agree": 3, "disagree": 0, "too_close_to_tell": 3}, "mean_difference": -0.025, "mean_absolute_difference_as_percent_of_the_mean_size": 8.5, "mean_absolute_difference_in_changes_between_members_as_percent_of_their_mean_size": 15.4}, "ωB97M-V against r²SCAN+rVV10": {"on_each_member's_sign": {"agree": 4, "disagree": 0}, "on_each_pair's_order": {"agree": 3, "disagree": 0, "too_close_to_tell": 3}, "mean_difference": -0.005, "mean_absolute_difference_as_percent_of_the_mean_size": 3.4, "mean_absolute_difference_in_changes_between_members_as_percent_of_their_mean_size": 15.4}}}]}